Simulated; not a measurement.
{"formula": "Ti2Rh3Sn2", "space_group": "R3m", "property": "magnetic ground state among collinear orders", "method": {"name": "r²SCAN", "program": "dft", "known_error": "On metals with no moment on V to Ni or in an f shell in our tests, it told rightly whether a magnet has a net moment or is an antiferromagnet in 4 of 7, gave moments to 7 of 18 that have no magnetic order, and made weak magnets' moments several times too large. Its competing phases and elements may have used any of our builds. Put on one zero, their energies agreed within 0.13 meV per atom in nine of ten, but about one magnetic run in fifty ended in another state."}, "notes": ["The moments are spins alone, and a site's is that within a sphere whose radius is about 0.4 of its atom's shortest bond.", "A label such as Ti1 counts that element's sites, in the structure's order.", "The values with spin–orbit coupling rest on a further run, with no atom moved and the spins started along c. All the others leave it out.", "The polarisation is averaged over about 0.1 eV.", "The magnetic orders were compared without spin–orbit coupling, which is strong on Rh, and can change which is lowest."], "caution": "Some of these results are doubtful; see the notes after them.", "structure": {"cell": {"a": 4.397, "c": 21.418}, "sites": [["Ti", "3a", 0, 0, 0], ["Ti", "3a", 0, 0, 0.4928], ["Rh", "3a", 0, 0, 0.1237], ["Rh", "3a", 0, 0, 0.6192], ["Rh", "3a", 0, 0, 0.8712], ["Sn", "3a", 0, 0, 0.2524], ["Sn", "3a", 0, 0, 0.7425]], "relaxed_in": "r²SCAN", "starting_structure": "a guess, made by putting other elements into another crystal's structure, and relaxing or resizing it with learned potentials"}, "values": {"magnetic_order": "ferromagnetic", "kind_of_order_is_decided_in_this_method": true, "net_moment_μB_per_formula_unit": 1.0, "magnetisation_T": 0.097, "site_moments_μB": {"Ti1": 0.21, "Ti2": 0.08, "Rh1": 0.13, "Rh2": 0.13, "Rh3": 0.37}, "spin_polarisation_at_fermi_level_percent": 99, "whole_band_gap_of_the_insulating_spin_eV": 0.44, "with_spin_orbit": {"sizes_of_spin_moments_μB": {"Ti": {"from": 0.08, "to": 0.21}, "Rh": {"from": 0.13, "to": 0.37}}, "net_spin_moment_μB_per_formula_unit": 0.99}, "without_it_on_the_same_k_points": {"sizes_of_spin_moments_μB": {"Ti": {"from": 0.08, "to": 0.21}, "Rh": {"from": 0.13, "to": 0.37}}, "net_spin_moment_μB_per_formula_unit": 1.0}, "list_of_orders": [{"order": "parallel spins", "energy_meV_per_magnetic_atom": 0}, {"order": "another order (no moment on Ti)", "energy_meV_per_magnetic_atom": 12.0}, {"order": "spins opposed in 1/3 of the Rh3–Rh3 pairs at 4.40 Å (0.2 μB on only half of the Ti)", "energy_meV_per_magnetic_atom": 12.7}, {"order": "spins opposed in 2/3 of the Rh3–Rh3 pairs at 4.40 Å (0.1 μB on Ti)", "energy_meV_per_magnetic_atom": 17.6}]}, "ground_state": {"method": "r²SCAN", "program": "dft", "energy_above_hull_meV_per_atom": 0}, "notes_on_the_results": {"notes": ["By their coarse meshes of k-points, the list's energies can be several meV off.", "DFT often gives a metal weak moments that the real one lacks, so this one's may not be real.", "This is the lowest state found from ten collinear starts. The list's distances and energies, per magnetic atom, are from rougher runs with fewer k-points, on the structure relaxed from parallel spins. With the two compared states relaxed and with the full k-points, the best other state lies 11.4 meV per magnetic atom higher. The list leaves out further states, from +18.4 up. The atoms that count as magnetic here are half of the Ti and 1/3 of the Rh.", "It is a half-metal, with its gap in the minority spin."]}}